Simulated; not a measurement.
{"title": "Diffusion of Cl through CsCl-type RuSi, as an interstitial", "series": ["Cl in silicides, between the sites", "Light impurities in CsCl-type RuSi, between the sites"], "method": "Plane-wave PAW DFT in VASP 6.6.1, in a neutral periodic cell of the ideal crystal, of fixed size, with no spin–orbit coupling. The supercells have no spin, though PBEsol tested the guest's main structures for a moment. The learned potentials PET-OMat-S 1.0 and PET-MAD-S 1.6 proposed structures and shaped the optimiser's steps, and give none of the values. r²SCAN relaxed them with quicker settings: a coarse 2×2×2 k-mesh, a smearing of 0.2 eV, a cutoff of 400 eV, and softer PAW datasets, some with fewer semicore shells. Those also gave the guest's force constants, by central differences with the host held still. Its final energies are single points at 500 eV, with the recommended or harder datasets, on a 5×5×5 mesh in the coarse mesh's density (Harris's energy), extrapolated from a smearing of 0.1 eV to none. For those each structure was given any symmetry that it had within 0.1 Å, and stretched to those datasets' lattice, which was relaxed at 800 eV. r²SCAN+rVV10, PBEsol and RPBE gave single points at those structures on the coarse mesh, stretched to each one's own lattice (for r²SCAN+rVV10 only to first order, by the pressure), and take r²SCAN's correction for the mesh and its force constants. Each relaxed its own gases and elements.", "search": "Between them the potentials found 7 forms and tried 32 paths. r²SCAN's runs on those that could matter numbered 2 for single points, 1 for relaxations and 1 for searches for saddles. Each new saddle that converged was followed down to its ends. Twenty random cases were searched again, harder and from another seed but with the same potentials. They gave no path that was over 0.02 eV (1%) lower. The guest may push out a host atom that stays near, but the crystal has no other defect. In a real film, grain boundaries are often much faster than the lattice.", "definitions": "A migration barrier is the highest saddle of the lowest path found on which the guest can travel without end in those directions, over its lowest form. Directions are on the conventional cell's three axes. The diffusivity is a lone interstitial's, from harmonic transition-state theory for each hop found, summed over the crystal's network of them. It counts only the guest's own vibrations, and leaves out the host's, tunnelling, recrossing, expansion, melting and changes of phase. The theory fails where a barrier is under a few kT, and an error of 0.1 eV is 0.75 decades at 400 °C. The activation energy and D₀ are those of the tangent to ln D against 1/kT. The permeability is the interstitials' steady flux times a film's thickness, with 1 bar of each named gas on one side and no guest on the other. It assumes a dilute solution, surfaces in equilibrium with the gases, and that no compound of the guest forms, so under a reactive gas it's only a coefficient, to be scaled down to the guest's real activity. A relaxation volume is the defect's swelling of the crystal at a fixed shape: the rise in the cell's pressure times its volume, over the bulk modulus for an even scaling of the perfect crystal. A free crystal's can differ much where the crystal is anisotropic or its atoms shift under pressure, and a small one even in sign. The strain energy is roughly what the even swelling would release, and hasn't been taken off.", "known_errors": "We found no sound measurement for this sort of guest and host, so these values are unchecked. In tests, a still finer mesh moved barriers by up to 0.04 eV (3%) in eight cases, harder datasets at 600 eV by up to 0.01 eV (1%) in six, and a self-consistent density by as much in five. The fine mesh's own correction can be 0.2 eV (about 10%), so the path that the coarse one chose may not be quite the lowest. The cell's size wasn't tested. Relaxation volumes come from the coarse mesh, and were up to 12% off for five interstitials, and probably about 20% for copper's vacancy, though one doubtful test gave 50%. A hop that seemed to lie well under the highest had only one single point, which can miss its top.", "doubts": ["Some of these results are doubtful; see the notes after them."], "host": {"name": "CsCl-type RuSi", "structure": "CsCl type", "space_group": "Pm-3m (221)", "r²SCAN lattice constants, Å": [2.916, 2.916, 2.916], "r²SCAN bulk modulus, under a uniform stretch with no relaxation, GPa": 280, "supercell": "108 sites, about 12 Å or more from their images", "formation energy, eV per atom": {"r²SCAN": -0.64, "r²SCAN+rVV10": -0.66, "PBEsol": -0.72, "RPBE": -0.61}, "r²SCAN mean Bader charges, e": {"Ru": -0.78, "Si": 0.78}}, "traps": "In r²SCAN, the Ru vacancy binds this guest by 4.47 eV. In r²SCAN, the Si vacancy binds this guest by 4.91 eV. With vacancies in equilibrium, r²SCAN has at most about 10^-35 of the guests as interstitials at 400 °C. So a measured diffusivity would be that much lower, unless the guest moves faster with vacancies, which wasn't calculated. Such traps lower the effective diffusivity, but not the steady permeation by interstitials.", "values": {"migration barrier in all three dimensions, eV": {"static": {"r²SCAN": 0.8, "r²SCAN+rVV10": 0.78, "PBEsol": 0.56, "RPBE": 0.61}, "with zero-point energies": {"r²SCAN": 0.8, "r²SCAN+rVV10": 0.78, "PBEsol": 0.56, "RPBE": 0.61}}, "agreement": "r²SCAN, r²SCAN+rVV10, PBEsol and RPBE put the lowest static barrier from 0.56 to 0.80 eV, a spread of 30% of r²SCAN's value.", "diffusivity": {"log₁₀ D, with D in m²/s": {"100 °C": {"r²SCAN": -17.5, "r²SCAN+rVV10": -17.2, "PBEsol": -14.2, "RPBE": -14.9}, "400 °C": {"r²SCAN": -12.7, "r²SCAN+rVV10": -12.5, "PBEsol": -10.8, "RPBE": -11.2}, "800 °C": {"r²SCAN": -10.4, "r²SCAN+rVV10": -10.3, "PBEsol": -9.3, "RPBE": -9.5}}, "activation energy at 400 °C, eV": {"r²SCAN": 0.81, "r²SCAN+rVV10": 0.78, "PBEsol": 0.56, "RPBE": 0.61}, "log₁₀ D₀ at 400 °C, with D₀ in m²/s": {"r²SCAN": -6.6, "r²SCAN+rVV10": -6.6, "PBEsol": -6.6, "RPBE": -6.6}}, "log₁₀ of the permeability, in atoms m⁻¹ s⁻¹": {"under Cl₂": {"100 °C": {"r²SCAN": -113.2, "r²SCAN+rVV10": -112.3, "PBEsol": -104.6, "RPBE": -107.0}, "400 °C": {"r²SCAN": -54.9, "r²SCAN+rVV10": -54.4, "PBEsol": -50.1, "RPBE": -51.5}, "800 °C": {"r²SCAN": -27.8, "r²SCAN+rVV10": -27.4, "PBEsol": -24.8, "RPBE": -25.6}}, "under HCl and H₂": {"100 °C": {"r²SCAN": -126.5, "r²SCAN+rVV10": -125.5, "PBEsol": -117.3, "RPBE": -119.5}, "400 °C": {"r²SCAN": -62.5, "r²SCAN+rVV10": -61.9, "PBEsol": -57.4, "RPBE": -58.5}, "800 °C": {"r²SCAN": -32.7, "r²SCAN+rVV10": -32.3, "PBEsol": -29.5, "RPBE": -30.2}}}}, "the lowest form, in r²SCAN": {"form": "The guest lies 1.46 Å from the nearest site, which is one of Si.", "guest's nearest atoms' distances, Å": {"Si": [2.11, 2.11], "Ru": [2.39, 2.39, 2.39, 2.39]}, "guest's Bader charge, e": -1.05, "guest's Bader volume, Å³": 13.6, "quanta of the guest's vibrations, meV": [34, 34, 46], "relaxation volume, Å³": 28.5, "strain energy of the fixed cell, eV": 0.53, "atoms around the guest (x y z from it, Å)": "Si 0.00 2.11 0.00; Si 0.00 -2.11 0.00; Ru -1.69 0.00 1.69; Ru 1.69 0.00 -1.69; Ru -1.69 0.00 -1.69; Ru 1.69 0.00 1.69; Si 0.00 -1.40 2.94; Si -2.94 -1.40 0.00; Si 0.00 1.40 -2.94; Si 2.94 1.40 0.00; Si 0.00 -1.40 -2.94; Si 2.94 -1.40 0.00; Si 0.00 1.40 2.94; Si -2.94 1.40 0.00"}, "the highest saddle for travel in all three dimensions, in r²SCAN": {"on a hop in which": "the guest moves 2.06 Å", "form": "The guest lies 1.51 Å from the nearest site, which is one of Ru.", "guest's nearest atoms' distances, Å": {"Si": [2.07, 2.33, 2.33, 2.62], "Ru": [2.09, 2.09]}, "guest's Bader charge, e": -1.11, "guest's Bader volume, Å³": 12.9, "quanta of the guest's vibrations across the path, meV": [45, 72], "relaxation volume, Å³": 27.2, "strain energy of the fixed cell, eV": 0.48, "atoms around the guest (x y z from it, Å)": "Si 1.46 1.46 0.00; Ru -0.33 -0.33 2.03; Ru -0.33 -0.33 -2.03; Si 1.31 -1.92 0.00; Si -1.92 1.31 0.00; Si -1.85 -1.85 0.00; Ru 2.63 -0.29 -1.52; Ru -0.29 2.63 -1.52; Ru 2.63 -0.29 1.52; Ru -0.29 2.63 1.52; Si 1.21 1.21 -3.03; Si 1.21 1.21 3.03"}, "path": {"about": "These hops can be repeated without end, with any steps between forms that differ by under 0.35 Å, which are taken to have no barrier and aren't listed. Energies here are r²SCAN's with the quicker settings, which can be 0.1 eV or more off, over form A, which is the lowest. A form with no energy wasn't fully relaxed in DFT, and its shape may be a learned potential's.", "forms": {"A": {"energy, eV": 0.0, "form": "The guest lies 1.46 Å from the nearest site, which is one of Si.", "guest's nearest atoms' distances, Å": {"Si": [2.11, 2.11], "Ru": [2.39, 2.39, 2.39, 2.39]}}}, "hops": [{"from": "A", "to": "A", "in which": "the guest moves 2.06 Å", "top, eV": 0.75}]}, "notes_on_the_results": {"doubts": ["The fixed cell holds 0.53 eV of strain with the lowest interstitial, and in a larger one its energy would probably be lower by half of that or more.", "The fixed cell holds 0.48 eV of strain with the highest saddle, and in a larger one its energy would probably be lower by half of that or more."]}, "run_times": ["a perfect crystal, relaxed in r²SCAN in VASP, 4 runs (2 atoms): 43 to 171 s each on 32 vCPUs (AMD EPYC, Intel Xeon).", "a perfect crystal, relaxed in PBEsol in VASP, 3 runs (2 atoms): 35 to 61 s each on 32 vCPUs (AMD EPYC, Intel Xeon).", "a perfect crystal, relaxed in RPBE in VASP, 3 runs (2 atoms): 33 to 104 s each on 32 vCPUs (AMD EPYC, Intel Xeon).", "a perfect crystal, relaxed in r²SCAN+rVV10 in VASP, 3 runs (2 atoms): 77 to 169 s each on 32 vCPUs (AMD EPYC, Intel Xeon).", "a reference gas, relaxed in r²SCAN in VASP, with its vibrations, 3 runs (2 atoms): 197 to 272 s each on 16 vCPUs (AMD EPYC).", "a reference gas, relaxed in PBEsol in VASP, with its vibrations, 3 runs (2 atoms): 118 to 195 s each on 16 vCPUs (AMD EPYC).", "a reference gas, relaxed in RPBE in VASP, with its vibrations, 3 runs (2 atoms): 90 to 118 s each on 16 vCPUs (AMD EPYC).", "a reference gas, relaxed in r²SCAN+rVV10 in VASP, with its vibrations, 3 runs (2 atoms): 550 to 918 s each on 16 vCPUs (AMD EPYC).", "single points in r²SCAN and r²SCAN+rVV10 in VASP, with Bader charges by critic2, and r²SCAN's levels on the fine mesh, 3 runs (108 to 109 atoms): 3,067 to 3,813 s each on 32 vCPUs (AMD EPYC, Intel Xeon).", "a PBEsol single point in VASP, on the coarse mesh, 3 runs (108 to 109 atoms): 525 to 791 s each on 16 vCPUs (AMD EPYC, Intel Xeon).", "a RPBE single point in VASP, on the coarse mesh, 3 runs (108 to 109 atoms): 559 to 1,041 s each on 16 vCPUs (AMD EPYC, Intel Xeon).", "a search for forms and paths with the learned potential PET-OMat-S 1.0, which only proposes structures (109 atoms): 229 s on 8 vCPUs (Intel Xeon).", "a search for forms and paths with the learned potential PET-MAD-S 1.6, which only proposes structures (109 atoms): 791 s on 8 vCPUs (AMD EPYC).", "the choice of the next runs, with any further paths from the learned potential PET-OMat-S 1.0, 3 runs: 2 to 3 s each on 4 vCPUs (AMD EPYC, Intel Xeon).", "a r²SCAN single point in VASP, to screen a proposed structure, 2 runs (109 atoms): 380 to 771 s each on 16 vCPUs (AMD EPYC, Intel Xeon).", "a r²SCAN relaxation in VASP, with the guest's force constants (109 atoms): 2,132 s on 32 vCPUs (AMD EPYC).", "a r²SCAN search for a saddle in VASP, with the guest's force constants and a descent to its ends (109 atoms): 3,369 s on 32 vCPUs (Intel Xeon).", "PBEsol single points in VASP, with and without spin, 2 runs (109 atoms): 1,283 to 1,329 s each on 16 vCPUs (AMD EPYC, Intel Xeon)."]}